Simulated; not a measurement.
{"film": "amorphous In–Ga–Zn oxide (In:Ga:Zn = 5:1:3)", "defect": "an oxygen vacancy", "series": "Oxygen vacancies in amorphous In–Ga–Zn oxide (In:Ga:Zn = 5:1:3), from site to site", "method": "Plane-wave PAW DFT in our DFT code, at the one k-point (¼, ¼, ¼) and at the film's own fixed lattice. r²SCAN found the structures, with the middle of a smooth cutoff at 330 eV in the searches and then at 540 eV. HSE06, DD-PBE0 and HISS are single points at those structures, at 510 eV. DD-PBE0 has 1/ε∞ = 0.255 of exact exchange, by the film's calculated ε∞, and HISS is a double range-separated hybrid. An even number of electrons was relaxed without spin, and then tested for a lower magnetic state in r²SCAN, but in the hybrids only at saddles with a narrow gap. \"HSE06, relaxed\" is no single point, but has each structure converged again in HSE06. At each charge DFT relaxed starting structures about the site, and for a full shell that stayed there a learned potential proposed more. The lowest form at the site was taken, which needn't be the lowest in the cell. Where hops were searched, it then settled, step by step, into any lower minimum that it reaches with its electrons kept, either over less than 0.2 eV or, if that minimum is no hop away, by a way no higher than its lowest hop. Values are for the settled form unless they say otherwise. A vacancy lies at that O site of the perfect film which is left over when all O are matched to those by the least movement, so it can move while trapped electrons stay on some of the same metals. An ionised one often settles at another site, and its main level then includes that move. Annealing, which wasn't done, would let an ionised one find lower sites and the glass close up further about it, and so raise its levels. A hop moves an O or H by over 1.5 Å to another site, or changes what an H is bonded to. It keeps any trapped electrons at every minimum and saddle on its way, and in r²SCAN has a barrier back of at least 0.15 eV. Its barrier is r²SCAN's highest saddle over the start, with no zero-point energy or correction for images. Where it has several, those within 0.1 eV of that one were tested too, and some lower ones, as where its prefactor is large. Its rate adds the waiting time over any of them that lengthens the wait by a quarter or more in some method. An untested one may still be the slowest. A rate is along that one way, and counts no time in any minimum but the start. A hop's end may fall further. A single hop may be undone, so these aren't the activation energies of diffusion. Climbing-image nudged elastic bands (NEBs) ran towards the likeliest neighbouring minima. A saddle was sought at each hump, and any that converged was relaxed down both sides, until saddles, or NEBs with no hump, joined the two ends, or a few rounds had run. The lowest hops found are given, with each sort of end in turn. Rates are from harmonic transition-state theory with quantum modes and no thermal expansion, times Skodje and Truhlar's tunnelling factor for a parabolic barrier. A prefactor is one saddle's rate divided by exp(−barrier/kT), so it includes the zero-point energy, which the barrier leaves out. Every method's rate has r²SCAN's prefactor, in which any other mode within 15 cm⁻¹ of zero counts as 15. The modes are the whole cell's, at the lower cutoff. Structures and charges are r²SCAN's. In, Ga and Zn count as bonded to O within 2.65, 2.35 and 2.5 Å, and to H within 2.45, 2.2 and 2.25. A bond to O is broken or made if it passes that by 0.15 Å on both sides. Coordinates are in Å from the O, the vacant site, the H or the middle of two H.", "film's_making": "The film is modelled by 6 cubic, periodic and stoichiometric cells of 168 atoms, with no surface and no hydrogen of their own. A learned potential cooled each from a melt, at 10 K/ps from 1,900 to 700 K, at no pressure. 2 more of this film's cells were dropped for beginning to crystallise. r²SCAN relaxed the cells to zero pressure, though a cube keeps a shear stress of about 1 GPa, and aged them: it put a vacancy (neutral, and +2) or a proton at each O, or a hydride beside each metal atom, relaxed, undid that and relaxed again, and kept any form that was over 0.04 eV lower with no O–O or metal–metal bond. A wider search can still find lower ones. A sputtered or ALD film isn't made so, and its structure may differ.", "known_errors": "At 34 sites r²SCAN's search was repeated with twice the effort and another seed. Of their 50 lowest barriers, 37 stayed within 0.05 eV. The rest moved by a median of 24%, and three several-fold, mostly as the defect began in another form. At the full cutoff and with opposite finite differences, 12 hops' r²SCAN prefactors moved by 0.08 of a decade (root mean square; 20%), but the harmonic approximation itself wasn't tested. Converged again in cells eight times as large, in r²SCAN at the lower cutoff, 61 barriers moved by 0.10 eV (root mean square; 12% of their mean), and most where the defect rearranges the film widely. Nine more had saddles whose filled level lay over r²SCAN's conduction edge or within 0.3 eV of it, and at least four of those ionised. Even with their electrons kept at the defect, the nine fell by 25% on average (17% in HSE06 at those structures), and two by over 75%. At the same structures, 31 r²SCAN barriers differed in VASP by 0.05 eV (root mean square; 6%). Against the RPA at the same structures, 36 barriers of defects with H were on average 12% lower in r²SCAN, and 7 to 8% in HSE06 and DD-PBE0, while HISS's scattered by 12%. For 24 of bare vacancies, the root mean square difference was 5% in HSE06 and DD-PBE0, 10% in r²SCAN and 14% in HISS. ", "lab_check": "We found no measured barrier or rate that is known to be this defect's, so these values are unchecked. Models of films' anneals and transistors' drift that were built on like calculations have missed their tests against measurements.", "cell": {"atoms": "In40 Ga8 Zn24 O96", "side_Å": 12.97, "film's_density_g/cm³": 6.31}, "site": "cell 2, site 113 (In2GaZn), an O that was chosen at random, apart from its cell's others", "charges": [{"charge": "+2", "start": {"vacant_O_site_in_the_perfect_film,_which_isn't_the_chosen_one": {"its_metals_(and_how_many_O_each_has)": "Ga at 1.80 Å (4 O), Zn at 1.96 Å (5 O), Zn at 2.02 Å (5 O), In at 2.22 Å (6 O)", "Bader_charge_e": -1.32, "electron's_potential_energy_over_the_mean_at_O_eV": 0.04}}, "search": "11 relaxations at neighbouring places, 49 NEBs and 48 saddles", "hops": [{"hop": "the vacancy moves", "saddles_on_the_way": 4, "film's_change": {"furthest_move": "O by 1.82 Å", "move_over_0.5_Å": "9 O, 1 Ga, 3 Zn and 2 In", "bonds_broken": "5 In–O, 1 Ga–O and 7 Zn–O", "bonds_made": "2 In–O, 1 Ga–O and 7 Zn–O"}, "saddle": {"its_unstable_mode_moves_most": "O", "moving_O's_metals": "Zn at 1.99 Å (4 O), In at 2.08 Å (5 O), In at 2.15 Å (6 O), Zn at 2.38 Å (5 O)", "atoms_within_3.5_Å_of_the_moving_O_xyz": "O 0.00 0.00 0.00; Zn 0.64 0.94 1.64; In -0.23 1.74 -1.11; In -0.27 -1.48 -1.54; Zn 2.23 -0.82 0.12; Zn -2.28 0.69 1.30; O -0.30 0.27 -2.72; O 0.65 2.66 0.69; O -0.96 0.64 2.63; O 1.97 -1.03 -1.85; O -0.92 -2.79 -0.11; O 2.22 -0.02 1.99; O -2.31 2.28 -1.10", "imaginary_wavenumber_cm⁻¹": 116}, "end": {"metals_about_the_emptied_site": "In2Zn2"}, "end_over_the_start_eV": {"r²SCAN": -0.87, "HSE06": -1.01, "DD-PBE0": -1.02, "HISS": -1.23, "HSE06, relaxed": -1.03}, "barrier_eV": {"r²SCAN": 0.47, "HSE06": 0.47, "DD-PBE0": 0.46, "HISS": 0.36, "HSE06, relaxed": 0.46}, "barrier's_range_across_methods": {"eV": 0.11, "percent_of_their_mean": 25}, "zero-point_change_eV": 0.04, "other_saddles_that_slow_it": [{"over_r²SCAN's_highest_eV": {"r²SCAN": -0.19, "HSE06": -0.16, "DD-PBE0": -0.16, "HISS": -0.11}, "imaginary_wavenumber_cm⁻¹": 54, "zero-point_change_eV": 0.02, "prefactor_THz": {"100 °C": 0.79, "250 °C": 0.95, "400 °C": 1.0}}], "rates": {"100 °C": {"prefactor_THz": 1.2, "log10_of_the_rate_per_second": {"r²SCAN": 5.7, "HSE06": 5.7, "DD-PBE0": 5.8, "HISS": 7.2, "HSE06, relaxed": 5.9}, "range_in_decades": 1.5}, "250 °C": {"prefactor_THz": 1.6, "log10_of_the_rate_per_second": {"r²SCAN": 7.6, "HSE06": 7.7, "DD-PBE0": 7.7, "HISS": 8.7, "HSE06, relaxed": 7.8}, "range_in_decades": 1.0}, "400 °C": {"prefactor_THz": 1.8, "log10_of_the_rate_per_second": {"r²SCAN": 8.7, "HSE06": 8.7, "DD-PBE0": 8.8, "HISS": 9.4, "HSE06, relaxed": 8.8}, "range_in_decades": 0.8}}, "notes": ["Its rates count the other saddle given too, while the barrier and the prefactor beside them are those of r²SCAN's highest alone. A height over it is from single points at both saddles, as the search left them, with spin tested only at a narrow gap. Relaxed HSE06 takes HSE06's."]}, {"hop": "the vacancy moves", "saddles_on_the_way": 4, "film's_change": {"furthest_move": "O by 1.77 Å", "move_over_0.5_Å": "12 O, 1 Ga, 3 Zn and 4 In", "bonds_broken": "7 In–O, 1 Ga–O and 6 Zn–O", "bonds_made": "5 In–O, 1 Ga–O and 6 Zn–O"}, "saddle": {"its_unstable_mode_moves_most": "O", "moving_O's_metals": "Ga at 1.89 Å (4 O), Zn at 1.98 Å (4 O), In at 2.17 Å (5 O)", "atoms_within_3.5_Å_of_the_moving_O_xyz": "O 0.00 0.00 0.00; Ga 1.50 -0.54 1.01; Zn -0.88 -0.36 -1.74; In -1.13 1.64 0.84; Ga -1.05 -1.88 1.44; O 0.36 1.25 2.33; O -2.34 0.92 -1.05; O 0.64 -1.81 2.08; O 2.32 -1.64 -0.23; O -2.30 -0.66 1.65; O 0.56 -1.30 -2.63; In 1.48 2.67 -0.95; O -0.16 3.37 0.15; O 2.84 0.43 1.82", "imaginary_wavenumber_cm⁻¹": 148}, "end": {"metals_about_the_emptied_site": "In2GaZn"}, "end_over_the_start_eV": {"r²SCAN": 0.28, "HSE06": 0.27, "DD-PBE0": 0.27, "HISS": 0.2, "HSE06, relaxed": 0.25}, "barrier_eV": {"r²SCAN": 0.79, "HSE06": 0.8, "DD-PBE0": 0.79, "HISS": 0.73, "HSE06, relaxed": 0.79}, "barrier's_range_across_methods": {"eV": 0.07, "percent_of_their_mean": 9}, "zero-point_change_eV": 0.05, "rates": {"100 °C": {"prefactor_THz": 1.1, "log10_of_the_rate_per_second": {"r²SCAN": 1.4, "HSE06": 1.2, "DD-PBE0": 1.3, "HISS": 2.2, "HSE06, relaxed": 1.4}, "range_in_decades": 0.9}, "250 °C": {"prefactor_THz": 1.5, "log10_of_the_rate_per_second": {"r²SCAN": 4.6, "HSE06": 4.5, "DD-PBE0": 4.5, "HISS": 5.1, "HSE06, relaxed": 4.6}, "range_in_decades": 0.7}, "400 °C": {"prefactor_THz": 1.7, "log10_of_the_rate_per_second": {"r²SCAN": 6.3, "HSE06": 6.3, "DD-PBE0": 6.3, "HISS": 6.8, "HSE06, relaxed": 6.3}, "range_in_decades": 0.5}}}, {"hop": "the vacancy moves", "saddles_on_the_way": 6, "at_the_highest": "a rearrangement on the way", "film's_change": {"furthest_move": "O by 2.30 Å", "move_over_0.5_Å": "9 O, 4 Zn, 2 Ga and 1 In", "bonds_broken": "4 In–O, 1 Ga–O and 7 Zn–O", "bonds_made": "3 In–O, 3 Ga–O and 6 Zn–O"}, "saddle": {"its_unstable_mode_moves_most": "O", "moving_O's_metals": "Ga at 1.83 Å (4 O), Zn at 1.91 Å (4 O)", "atoms_within_3.5_Å_of_the_moving_O_xyz": "O 0.00 0.00 0.00; Ga -0.51 -1.70 0.46; Zn 1.08 0.07 -1.58; Ga 1.79 0.77 1.60; Zn -1.80 -0.15 -1.88; O -1.08 -1.55 2.18; O -0.24 -0.71 -2.91; O 1.93 -0.95 2.12; O 2.62 -0.96 -1.21; O -2.10 1.78 -1.40; O 0.80 -3.02 0.37; O 1.01 2.31 1.97; Zn -0.34 2.80 -1.55; O 1.03 1.80 -2.51; O -2.00 -2.59 -0.33; O -2.12 2.04 1.56", "imaginary_wavenumber_cm⁻¹": 182}, "end": {"metals_about_the_emptied_site": "InGa2"}, "end_over_the_start_eV": {"r²SCAN": 0.41, "HSE06": 0.53, "DD-PBE0": 0.53, "HISS": 0.63, "HSE06, relaxed": 0.5}, "barrier_eV": {"r²SCAN": 0.85, "HSE06": 0.94, "DD-PBE0": 0.94, "HISS": 1.01, "HSE06, relaxed": 0.93}, "barrier's_range_across_methods": {"eV": 0.15, "percent_of_their_mean": 16}, "zero-point_change_eV": 0.0, "other_saddles_that_slow_it": [{"over_r²SCAN's_highest_eV": {"r²SCAN": -0.06, "HSE06": -0.06, "DD-PBE0": -0.06, "HISS": -0.06}, "imaginary_wavenumber_cm⁻¹": 50, "zero-point_change_eV": 0.0, "prefactor_THz": {"100 °C": 0.63, "250 °C": 0.64, "400 °C": 0.65}}], "rates": {"100 °C": {"prefactor_THz": 1.5, "log10_of_the_rate_per_second": {"r²SCAN": 0.5, "HSE06": -0.6, "DD-PBE0": -0.6, "HISS": -1.5, "HSE06, relaxed": -0.5}, "range_in_decades": 2.1}, "250 °C": {"prefactor_THz": 1.6, "log10_of_the_rate_per_second": {"r²SCAN": 3.8, "HSE06": 2.9, "DD-PBE0": 2.9, "HISS": 2.3, "HSE06, relaxed": 3.1}, "range_in_decades": 1.5}, "400 °C": {"prefactor_THz": 1.6, "log10_of_the_rate_per_second": {"r²SCAN": 5.5, "HSE06": 4.9, "DD-PBE0": 4.9, "HISS": 4.4, "HSE06, relaxed": 5.0}, "range_in_decades": 1.1}}, "notes": ["Its rates count the other saddle given too, while the barrier and the prefactor beside them are those of r²SCAN's highest alone. A height over it is from single points at both saddles, as the search left them, with spin tested only at a narrow gap. Relaxed HSE06 takes HSE06's."]}]}, {"charge": "0", "start": {"vacant_O_site_in_the_perfect_film": {"its_metals_(and_how_many_O_each_has)": "Ga at 1.84 Å (4 O), Zn at 2.00 Å (4 O), In at 2.20 Å (6 O), In at 2.44 Å (6 O)", "Bader_charge_e": -1.3, "electron's_potential_energy_over_the_mean_at_O_eV": -0.51}, "trapped_electrons": {"of_the_highest_filled_level": "Ga with 3 O has 22% (and gains 0.74 e), Zn with 3 O has 20% (and gains 0.41 e)", "closest_of_those_metals": "Ga–Zn at 2.38 Å, against 2.99 in the perfect film"}}, "search": "12 relaxations at neighbouring places, 19 NEBs and 20 saddles", "ionising": "It can give electrons to the conduction band. In r²SCAN the lowest such way found has its top 0.51 eV over the start. That is only an upper bound, and has no rate, since the band lies well over its true edge at this k-point. That way is lower than any hop that was found at this charge, so in r²SCAN it would probably ionise first.", "hops": [{"hop": "the vacancy moves", "saddles_on_the_way": 1, "film's_change": {"furthest_move": "O by 3.15 Å", "move_over_0.5_Å": "2 O and 2 In", "bonds_broken": "4 In–O", "bonds_made": "1 In–O, 1 Ga–O and 1 Zn–O"}, "saddle": {"its_unstable_mode_moves_most": "O", "moving_O's_metals": "In at 2.07 Å (5 O), Zn at 2.08 Å (4 O), In at 2.11 Å (5 O)", "atoms_within_3.5_Å_of_the_moving_O_xyz": "O 0.00 0.00 0.00; In 1.34 1.24 -0.98; Zn -0.10 -1.36 1.57; In -2.02 0.52 -0.29; O -1.90 -0.52 1.76; Ga 1.32 -2.28 -0.37; O 0.70 0.09 2.84; O 2.74 0.95 0.63; O 0.31 0.67 -2.96; In -1.20 1.26 2.57; O -2.25 1.69 -1.92; Ga 2.41 0.70 2.36; O 1.49 -2.22 -2.19; O -3.26 -1.14 -0.53", "imaginary_wavenumber_cm⁻¹": 181}, "end": {"trapped_electrons": {"of_the_highest_filled_level": "In with 3 O has 29% (and gains 0.92 e), In with 5 O has 5% (and gains 0.14 e)", "closest_of_those_metals": "In–In at 3.59 Å, against 3.84 in the perfect film"}, "metals_about_the_emptied_site": "In4"}, "end_over_the_start_eV": {"r²SCAN": -0.08, "HSE06": -0.19, "DD-PBE0": -0.18, "HISS": -0.17, "HSE06, relaxed": -0.17}, "barrier_eV": {"r²SCAN": 1.28, "HSE06": 1.52, "DD-PBE0": 1.62, "HSE06, relaxed": 1.48}, "barrier's_range_across_methods": {"eV": 0.34, "percent_of_their_mean": 23}, "zero-point_change_eV": -0.05, "rates": {"100 °C": {"prefactor_THz": 82.0, "log10_of_the_rate_per_second": {"DD-PBE0": -7.9}}, "250 °C": {"prefactor_THz": 72.0, "log10_of_the_rate_per_second": {"DD-PBE0": -1.7}}, "400 °C": {"prefactor_THz": 68.0, "log10_of_the_rate_per_second": {"DD-PBE0": 1.7}}}, "notes": ["At the saddle, in HISS, the electrons lie in the conduction band, so there is no value.", "At the saddle, in r²SCAN, HSE06 and relaxed HSE06, the highest filled level lies over the conduction edge or within 0.3 eV of it, so in a larger cell the band may take its electrons.", "At the saddle, in HISS, two electrons are unpaired, though the structure was found without spin.", "At the saddle, the program warns of gap_may_close in HSE06, DD-PBE0, HISS and relaxed HSE06."]}, {"hop": "the vacancy moves", "saddles_on_the_way": 4, "film's_change": {"furthest_move": "O by 3.33 Å", "move_over_0.5_Å": "4 O, 1 In and 1 Ga", "bonds_broken": "5 In–O, 1 Ga–O and 1 Zn–O", "bonds_made": "5 In–O, 1 Ga–O and 1 Zn–O"}, "saddle": {"its_unstable_mode_moves_most": "O", "moving_O's_metals": "Ga at 1.89 Å (4 O), In at 2.22 Å (4 O), Zn at 2.22 Å (5 O), Ga at 2.23 Å (5 O)", "atoms_within_3.5_Å_of_the_moving_O_xyz": "O 0.00 0.00 0.00; Ga -0.15 -1.84 0.39; In -0.11 2.18 0.38; Zn -0.24 -0.27 -2.19; Ga 2.16 -0.34 0.46; O -0.29 -2.08 -1.41; O 1.34 1.36 1.71; O 1.43 -1.74 1.41; O -1.97 0.74 -1.86; In -3.11 0.72 0.02; O 2.73 -1.29 -1.07; O -2.04 2.28 1.07; In 1.94 2.23 -1.48", "imaginary_wavenumber_cm⁻¹": 103}, "end": {"trapped_electrons": {"of_the_highest_filled_level": "In with 3 O has 20% (and gains 0.71 e), In with 3 O has 13% (and gains 0.43 e)", "closest_of_those_metals": "In–In at 2.75 Å, against 3.12 in the perfect film"}, "metals_about_the_emptied_site": "In2GaZn"}, "end_over_the_start_eV": {"r²SCAN": 0.19, "HSE06": 0.15, "DD-PBE0": 0.16, "HISS": 0.2, "HSE06, relaxed": 0.17}, "barrier_eV": {"r²SCAN": 2.74, "HSE06": 2.72, "DD-PBE0": 2.75, "HISS": 2.99, "HSE06, relaxed": 2.74}, "barrier's_range_across_methods": {"eV": 0.27, "percent_of_their_mean": 10}, "zero-point_change_eV": -0.03, "other_saddles_that_slow_it": [{"over_r²SCAN's_highest_eV": {"r²SCAN": -0.08, "HSE06": 0.0, "DD-PBE0": 0.03, "HISS": 0.09}, "imaginary_wavenumber_cm⁻¹": 158, "zero-point_change_eV": -0.03, "prefactor_THz": {"100 °C": 230.0, "250 °C": 250.0, "400 °C": 250.0}}], "rates": {"100 °C": {"prefactor_THz": 460.0, "log10_of_the_rate_per_second": {"DD-PBE0": -23.2, "HISS": -27.3, "HSE06, relaxed": -22.8}, "range_in_decades": 4.5}, "250 °C": {"prefactor_THz": 480.0, "log10_of_the_rate_per_second": {"DD-PBE0": -12.4, "HISS": -15.3, "HSE06, relaxed": -12.2}, "range_in_decades": 3.2}, "400 °C": {"prefactor_THz": 490.0, "log10_of_the_rate_per_second": {"DD-PBE0": -6.5, "HISS": -8.7, "HSE06, relaxed": -6.3}, "range_in_decades": 2.4}}, "notes": ["At the saddle, in r²SCAN, the highest filled level lies over the conduction edge or within 0.3 eV of it, so in a larger cell the band may take its electrons.", "Its rates count the other saddle given too, while the barrier and the prefactor beside them are those of r²SCAN's highest alone. A height over it is from single points at both saddles, as the search left them, with spin tested only at a narrow gap. Relaxed HSE06 takes HSE06's.", "It has no rate in HSE06, where at another of its saddles the highest filled level lies over the conduction edge or within 0.3 eV of it."]}]}], "note_on_the_runs": "A run of rough relaxations has up to four, with the time of all and the steps of the longest.", "run_times": ["rough r²SCAN relaxations of a search, in our DFT code, 6 runs (167 atoms): 236 to 517 s each on 8 vCPUs (AMD EPYC).", "rough r²SCAN bands, with their saddles and descents, in our DFT code, 68 runs (167 atoms): 101 to 2,339 s each on 8 vCPUs (AMD EPYC, Intel Xeon).", "r²SCAN saddle search and single point, in our DFT code, 6 runs (167 atoms): 294 to 829 s each on 8 vCPUs (AMD EPYC, Intel Xeon).", "single points in HSE06, DD-PBE0, HISS, with the search for lower states, in our DFT code, 8 runs (167 atoms): 36 to 89 s each on one H200.", "HSE06 saddle search and single point, in our DFT code, 4 runs (167 atoms): 26 to 39 s each on one H200.", "r²SCAN relaxation and single point, in our DFT code, 5 runs (167 atoms): 269 to 513 s each on 8 vCPUs (AMD EPYC, Intel Xeon).", "HSE06 relaxation and single point, in our DFT code, 4 runs (167 atoms): 20 to 21 s each on one H200.", "the whole cell's rough r²SCAN force constants, by finite differences, in our DFT code, 6 runs (167 atoms): 165 to 188 s each on one H200.", "single points in HSE06, DD-PBE0, HISS, with the search for lower states, in our DFT code, 2 runs (167 atoms): 49 to 242 s each on one H100.", "HSE06 saddle search and single point, in our DFT code (167 atoms): 38 s on one H100.", "HSE06 relaxation and single point, in our DFT code (167 atoms): 25 s on one H100.", "the whole cell's rough r²SCAN force constants, by finite differences, in our DFT code, 4 runs (167 atoms): 197 to 205 s each on one H100.", "single points in r²SCAN, HSE06, DD-PBE0, HISS, with the search for lower states, in our DFT code, 8 runs (167 atoms): 41 to 146 s each on one H100."]}